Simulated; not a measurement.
{"series": "Thermal ALD on W(110) with CH3CH2OH", "what_changes": "the metal's precursor", "about": "These values are gathered from the members' own records, and the series may have further members that aren't given here. A pair of members is compared in the methods that have both. The methods disagree on it if two put it in opposite orders, each by more than any stated margin, and it's otherwise too close to tell if one is within that margin. Signs are counted likewise. A percentage is null where the mean size is within the margin. Agreement between methods doesn't show that they're right.", "quantities": [{"quantity": "the lowest temperature at which one dose of the precursor by itself leaves a C atom a nm² in broken ligands, in K", "methods_and_checks": ["Our own mean-field simulations of thermal ALD on one face of the film, every 25 °C from 50 to 650 °C, with rate constants from plane-wave DFT: rev-vdW-DF2's structures and vibrations, and each functional's single points. Doses are 10 Pa of the precursor for 2 s and 100 Pa of each co-reactant for 10 s. optB88-vdW is close kin to rev-vdW-DF2, and RPBE has no dispersion, which can give a molecule a false barrier to landing. The model has only the film's own surface and buries free carbon only where a quantity says so, so it can miss the decomposition that ends a real window. It assumes that by-products never return, so that an uphill cycle can run, that a dose of Si or B limits itself, and that just one layer of a compound film can react in a cycle, and mixes freely. It also assumes that H and a co-reactant's own species don't crowd the precursor's, though in DFT's layers they do. Many windows rest on that, so a note gives rev-vdW-DF2's value with shared crowding where it differs. Each cycle has its own list of steps, whose choice can change a carbon-bearing precursor's growth hundreds of times, and decide whether there is any. A full layer can jam, since a step's products need their whole size in it, which can give a false lack of growth. Growth can be very sensitive to those sizes: making one residue 7% smaller cut one cycle's a hundredfold, and giving fragments that differ only in H their own sizes, in place of one, moved some onsets by over 200 K, in several functionals alike. Growth counts as the film's where it's near its composition, the precursor doesn't go on depositing with its residues, and no one foreign solid stays favoured, with over one atom a nm² of its foreign elements on the face, through all the doses (in unlimited growth, the precursor's) of the last cycle, or of most of the last ones where they swing. One usually is after some dose, so a real film may be impure. Growth doesn't count as self-limited where a longer dose of the precursor, or of a co-reactant with Al or Zn, was found to raise the deposit steeply, to several layers. All four functionals put every checked deposition from a halide, a carbonyl or RuO4 too far uphill, by about half of its enthalpy's mean size, so a lack of growth, or etching, may be false even where they agree. This model missed our pass mark against published processes (70% of each outcome right, and temperatures within 50 K, better than guessing their median and 75% in order). So did an earlier version, whose cases guided its changes. It ran at its own doses, on flat faces, and is fitted to no case, but wasn't built blind to any. Growth counted, self-limited or not, at any temperature that the paper tried, unless one foreign solid stayed favoured. The figures are rev-vdW-DF2's. Its new cases are too few for a pass. Of 6 processes that grew the metal, it grew it in 3, but all of those are just old cases with one more dose. In 6 that grew an oxide or a nitride, it grew no metal, but nothing else either. For 7 precursors, its temperatures of decomposition were a mean 219 K from the published ones (42% of the absolute temperature; +162 K with its sign), or 120 K (23%; +40 K) if their carbon can become graphite, against 85 K for guessing their median. Many of the published ones are only upper bounds, and one is disputed. On the old cases, which are no test of the changes, it grew the metal in 19 of the 24 that did (RPBE in 4, and rev-vdW-DF2 in 2 if every adsorbate crowds every other), and wrongly in 3 of the 11 that didn't. It was off by 78 K (16%; +58 K) in 18 lowest reported temperatures of growth, against 47 K for guessing, and by 267 K (50%; +255 K) in 8 of decomposition, or 126 K (24%; +37 K) with graphite, against 86 K. Temperatures outside 50 to 650 °C count as those ends, and without graphite 9 of the 15 precursors didn't decompose below 650 °C. Most of the processes that grew the metal burn the ligands of Ru, Rh or Ir, and none confirms the model's growth from a chloride, or of a silicide or an aluminide. The model also missed our pass mark on published processes for Co, Cu, Ni, Pt, W and four nitrides, with no silicide or aluminide among them. They were listed beforehand, but the model was then changed after runs on closely related cycles, and a few weren't calculated. In rev-vdW-DF2 it grew the metal in 13 of 15 that did (7 if every adsorbate crowds every other, and 4 in RPBE), though two of those were only a Cu precursor's own decomposition. The count stayed at 13 until more of nitrogen's steps were added, which made it 14, but that came after these results had been seen, so the gain is no test. It grew the metal in just 2 of 12 more that had been set aside as poorer tests. It grew a conducting nitride in 2 of 10 that did, and only from 450 °C. Of 28 that gave an oxide, another nitride or nothing, it wrongly grew the conductor in 11 (4 with that crowding), and nothing in 14. With O₂ or O₃ as the only co-reactant, all 12 processes of Co, Cu, Ni and W really gave oxides, but it gave the metal in 7. It was off by a mean 122 K (23% of the absolute temperature; +89 K with its sign) in 11 lowest reported temperatures of growth, most of all on the nitrides, against 79 K for guessing their median. In 11 temperatures of decomposition, many only bounds and none on Cu or Ni, it was off by 264 K (51%; +264 K), or 135 K (26%; +84 K) with graphite, against 66 K. Those figures count as 650 °C the 2 that didn't grow below that, and the 7 that didn't decompose (1 with graphite)."], "members": [{"member": "W((CH3)3CN)2(N(CH3)2)2", "note": "Perhaps lower in rev-vdW-DF2, r²SCAN+rVV10, optB88-vdW and RPBE. The precursor's carbon has no sink in the model's main runs, so any that stays shuts the face, and limits the growth by assumption. A lack of deposition by the precursor alone, or a window's upper end, is therefore no sign that it's stable. In the other limit, if its carbon can also become graphite with no barrier, which may be too easy, the precursor alone first goes on depositing at 450 °C in rev-vdW-DF2. Only bare C atoms and chains become graphite, so any other fragments can jam the face, and delay that by over 100 K.", "rev-vdW-DF2": 323.0, "r²SCAN+rVV10": 323.0, "optB88-vdW": 323.0, "RPBE": 323.0}, {"member": "W(C6H6)2", "note": "None up to 923 K in RPBE. Perhaps lower in rev-vdW-DF2, r²SCAN+rVV10 and optB88-vdW. The precursor's carbon has no sink in the model's main runs, so any that stays shuts the face, and limits the growth by assumption. A lack of deposition by the precursor alone, or a window's upper end, is therefore no sign that it's stable. In the other limit, if its carbon can also become graphite with no barrier, which may be too easy, the precursor alone first goes on depositing at 200 °C in rev-vdW-DF2. Only bare C atoms and chains become graphite, so any other fragments can jam the face, and delay that by over 100 K.", "rev-vdW-DF2": 323.0, "r²SCAN+rVV10": 323.0, "optB88-vdW": 323.0}, {"member": "W(CH3)6", "note": "None up to 923 K in RPBE. Perhaps lower in rev-vdW-DF2, r²SCAN+rVV10 and optB88-vdW. The precursor's carbon has no sink in the model's main runs, so any that stays shuts the face, and limits the growth by assumption. A lack of deposition by the precursor alone, or a window's upper end, is therefore no sign that it's stable. In the other limit, if its carbon can also become graphite with no barrier, which may be too easy, the precursor alone first goes on depositing at 100 °C in rev-vdW-DF2. Only bare C atoms and chains become graphite, so any other fragments can jam the face, and delay that by over 100 K.", "rev-vdW-DF2": 323.0, "r²SCAN+rVV10": 323.0, "optB88-vdW": 323.0}, {"member": "W(CO)6", "note": "None up to 923 K in RPBE. Perhaps lower in r²SCAN+rVV10 and optB88-vdW. The precursor's carbon has no sink in the model's main runs, so any that stays shuts the face, and limits the growth by assumption. A lack of deposition by the precursor alone, or a window's upper end, is therefore no sign that it's stable. In the other limit, if its carbon can also become graphite with no barrier, which may be too easy, the precursor alone still stops up to 650 °C in rev-vdW-DF2. Other residues, or fragments that don't reach bare C, can still shut the face, so that is no sign of stability either.", "rev-vdW-DF2": 548.0, "r²SCAN+rVV10": 323.0, "optB88-vdW": 323.0}, {"member": "WH2Cp2", "note": "Perhaps lower in rev-vdW-DF2, r²SCAN+rVV10, optB88-vdW and RPBE. As the precursor lands, a ligand already lets go of much of its hold on the metal, so its binding includes that, and its first barriers aren't those of the whole molecule. Whether a search finds such a form is partly chance, and can make similar precursors' binding differ by over 2 eV. The precursor's carbon has no sink in the model's main runs, so any that stays shuts the face, and limits the growth by assumption. A lack of deposition by the precursor alone, or a window's upper end, is therefore no sign that it's stable. In the other limit, if its carbon can also become graphite with no barrier, which may be too easy, the precursor alone first goes on depositing at 150 °C in rev-vdW-DF2. Only bare C atoms and chains become graphite, so any other fragments can jam the face, and delay that by over 100 K.", "rev-vdW-DF2": 323.0, "r²SCAN+rVV10": 323.0, "optB88-vdW": 323.0, "RPBE": 323.0}], "agreement": {"margin": 25.0, "all methods but RPBE": {"on_each_member's_sign": {"agree": 5, "disagree": 0}, "on_each_pair's_order": {"agree": 0, "disagree": 0, "too_close_to_tell": 10}}, "all methods": {"on_each_member's_sign": {"agree": 5, "disagree": 0}, "on_each_pair's_order": {"agree": 0, "disagree": 0, "too_close_to_tell": 10}}, "r²SCAN+rVV10 against rev-vdW-DF2": {"on_each_member's_sign": {"agree": 5, "disagree": 0}, "on_each_pair's_order": {"agree": 0, "disagree": 0, "too_close_to_tell": 10}, "mean_difference": -45.0, "mean_absolute_difference_as_percent_of_the_mean_size": 12.2, "mean_absolute_difference_in_changes_between_members_as_percent_of_their_mean_size": 100.0}, "optB88-vdW against rev-vdW-DF2": {"on_each_member's_sign": {"agree": 5, "disagree": 0}, "on_each_pair's_order": {"agree": 0, "disagree": 0, "too_close_to_tell": 10}, "mean_difference": -45.0, "mean_absolute_difference_as_percent_of_the_mean_size": 12.2, "mean_absolute_difference_in_changes_between_members_as_percent_of_their_mean_size": 100.0}, "RPBE against rev-vdW-DF2": {"on_each_member's_sign": {"agree": 2, "disagree": 0}, "on_each_pair's_order": {"agree": 0, "disagree": 0, "too_close_to_tell": 1}, "mean_difference": 0.0, "mean_absolute_difference_as_percent_of_the_mean_size": 0.0, "mean_absolute_difference_in_changes_between_members_as_percent_of_their_mean_size": null}}}, {"quantity": "the lowest temperature at which the precursor by itself goes on depositing if its carbon can also become graphite with no barrier, in K", "methods_and_checks": ["Our own mean-field simulations of thermal ALD on one face of the film, every 25 °C from 50 to 650 °C, with rate constants from plane-wave DFT: rev-vdW-DF2's structures and vibrations, and each functional's single points. Doses are 10 Pa of the precursor for 2 s and 100 Pa of each co-reactant for 10 s. optB88-vdW is close kin to rev-vdW-DF2, and RPBE has no dispersion, which can give a molecule a false barrier to landing. The model has only the film's own surface and buries free carbon only where a quantity says so, so it can miss the decomposition that ends a real window. It assumes that by-products never return, so that an uphill cycle can run, that a dose of Si or B limits itself, and that just one layer of a compound film can react in a cycle, and mixes freely. It also assumes that H and a co-reactant's own species don't crowd the precursor's, though in DFT's layers they do. Many windows rest on that, so a note gives rev-vdW-DF2's value with shared crowding where it differs. Each cycle has its own list of steps, whose choice can change a carbon-bearing precursor's growth hundreds of times, and decide whether there is any. A full layer can jam, since a step's products need their whole size in it, which can give a false lack of growth. Growth can be very sensitive to those sizes: making one residue 7% smaller cut one cycle's a hundredfold, and giving fragments that differ only in H their own sizes, in place of one, moved some onsets by over 200 K, in several functionals alike. Growth counts as the film's where it's near its composition, the precursor doesn't go on depositing with its residues, and no one foreign solid stays favoured, with over one atom a nm² of its foreign elements on the face, through all the doses (in unlimited growth, the precursor's) of the last cycle, or of most of the last ones where they swing. One usually is after some dose, so a real film may be impure. Growth doesn't count as self-limited where a longer dose of the precursor, or of a co-reactant with Al or Zn, was found to raise the deposit steeply, to several layers. All four functionals put every checked deposition from a halide, a carbonyl or RuO4 too far uphill, by about half of its enthalpy's mean size, so a lack of growth, or etching, may be false even where they agree. This model missed our pass mark against published processes (70% of each outcome right, and temperatures within 50 K, better than guessing their median and 75% in order). So did an earlier version, whose cases guided its changes. It ran at its own doses, on flat faces, and is fitted to no case, but wasn't built blind to any. Growth counted, self-limited or not, at any temperature that the paper tried, unless one foreign solid stayed favoured. The figures are rev-vdW-DF2's. Its new cases are too few for a pass. Of 6 processes that grew the metal, it grew it in 3, but all of those are just old cases with one more dose. In 6 that grew an oxide or a nitride, it grew no metal, but nothing else either. For 7 precursors, its temperatures of decomposition were a mean 219 K from the published ones (42% of the absolute temperature; +162 K with its sign), or 120 K (23%; +40 K) if their carbon can become graphite, against 85 K for guessing their median. Many of the published ones are only upper bounds, and one is disputed. On the old cases, which are no test of the changes, it grew the metal in 19 of the 24 that did (RPBE in 4, and rev-vdW-DF2 in 2 if every adsorbate crowds every other), and wrongly in 3 of the 11 that didn't. It was off by 78 K (16%; +58 K) in 18 lowest reported temperatures of growth, against 47 K for guessing, and by 267 K (50%; +255 K) in 8 of decomposition, or 126 K (24%; +37 K) with graphite, against 86 K. Temperatures outside 50 to 650 °C count as those ends, and without graphite 9 of the 15 precursors didn't decompose below 650 °C. Most of the processes that grew the metal burn the ligands of Ru, Rh or Ir, and none confirms the model's growth from a chloride, or of a silicide or an aluminide. The model also missed our pass mark on published processes for Co, Cu, Ni, Pt, W and four nitrides, with no silicide or aluminide among them. They were listed beforehand, but the model was then changed after runs on closely related cycles, and a few weren't calculated. In rev-vdW-DF2 it grew the metal in 13 of 15 that did (7 if every adsorbate crowds every other, and 4 in RPBE), though two of those were only a Cu precursor's own decomposition. The count stayed at 13 until more of nitrogen's steps were added, which made it 14, but that came after these results had been seen, so the gain is no test. It grew the metal in just 2 of 12 more that had been set aside as poorer tests. It grew a conducting nitride in 2 of 10 that did, and only from 450 °C. Of 28 that gave an oxide, another nitride or nothing, it wrongly grew the conductor in 11 (4 with that crowding), and nothing in 14. With O₂ or O₃ as the only co-reactant, all 12 processes of Co, Cu, Ni and W really gave oxides, but it gave the metal in 7. It was off by a mean 122 K (23% of the absolute temperature; +89 K with its sign) in 11 lowest reported temperatures of growth, most of all on the nitrides, against 79 K for guessing their median. In 11 temperatures of decomposition, many only bounds and none on Cu or Ni, it was off by 264 K (51%; +264 K), or 135 K (26%; +84 K) with graphite, against 66 K. Those figures count as 650 °C the 2 that didn't grow below that, and the 7 that didn't decompose (1 with graphite)."], "members": [{"member": "W((CH3)3CN)2(N(CH3)2)2", "note": "No temperature can be given in RPBE. The precursor's carbon has no sink in the model's main runs, so any that stays shuts the face, and limits the growth by assumption. A lack of deposition by the precursor alone, or a window's upper end, is therefore no sign that it's stable. In the other limit, if its carbon can also become graphite with no barrier, which may be too easy, the precursor alone first goes on depositing at 450 °C in rev-vdW-DF2. Only bare C atoms and chains become graphite, so any other fragments can jam the face, and delay that by over 100 K.", "rev-vdW-DF2": 723.0, "r²SCAN+rVV10": 798.0, "optB88-vdW": 723.0}, {"member": "W(C6H6)2", "note": "No temperature can be given in RPBE. The precursor's carbon has no sink in the model's main runs, so any that stays shuts the face, and limits the growth by assumption. A lack of deposition by the precursor alone, or a window's upper end, is therefore no sign that it's stable. In the other limit, if its carbon can also become graphite with no barrier, which may be too easy, the precursor alone first goes on depositing at 200 °C in rev-vdW-DF2. Only bare C atoms and chains become graphite, so any other fragments can jam the face, and delay that by over 100 K.", "rev-vdW-DF2": 473.0, "r²SCAN+rVV10": 498.0, "optB88-vdW": 423.0}, {"member": "W(CH3)6", "note": "No temperature can be given in RPBE. With shared crowding, 423 K. The precursor's carbon has no sink in the model's main runs, so any that stays shuts the face, and limits the growth by assumption. A lack of deposition by the precursor alone, or a window's upper end, is therefore no sign that it's stable. In the other limit, if its carbon can also become graphite with no barrier, which may be too easy, the precursor alone first goes on depositing at 100 °C in rev-vdW-DF2. Only bare C atoms and chains become graphite, so any other fragments can jam the face, and delay that by over 100 K.", "rev-vdW-DF2": 373.0, "r²SCAN+rVV10": 398.0, "optB88-vdW": 373.0}, {"member": "W(CO)6", "note": "No temperature can be given in rev-vdW-DF2, r²SCAN+rVV10, optB88-vdW and RPBE. The precursor's carbon has no sink in the model's main runs, so any that stays shuts the face, and limits the growth by assumption. A lack of deposition by the precursor alone, or a window's upper end, is therefore no sign that it's stable. In the other limit, if its carbon can also become graphite with no barrier, which may be too easy, the precursor alone still stops up to 650 °C in rev-vdW-DF2. Other residues, or fragments that don't reach bare C, can still shut the face, so that is no sign of stability either."}, {"member": "WH2Cp2", "note": "With shared crowding, 448 K. As the precursor lands, a ligand already lets go of much of its hold on the metal, so its binding includes that, and its first barriers aren't those of the whole molecule. Whether a search finds such a form is partly chance, and can make similar precursors' binding differ by over 2 eV. The precursor's carbon has no sink in the model's main runs, so any that stays shuts the face, and limits the growth by assumption. A lack of deposition by the precursor alone, or a window's upper end, is therefore no sign that it's stable. In the other limit, if its carbon can also become graphite with no barrier, which may be too easy, the precursor alone first goes on depositing at 150 °C in rev-vdW-DF2. Only bare C atoms and chains become graphite, so any other fragments can jam the face, and delay that by over 100 K.", "rev-vdW-DF2": 423.0, "r²SCAN+rVV10": 448.0, "optB88-vdW": 423.0, "RPBE": 373.0}], "agreement": {"margin": 25.0, "all methods but RPBE": {"on_each_member's_sign": {"agree": 4, "disagree": 0}, "on_each_pair's_order": {"agree": 5, "disagree": 0, "too_close_to_tell": 1}}, "all methods": {"on_each_member's_sign": {"agree": 4, "disagree": 0}, "on_each_pair's_order": {"agree": 5, "disagree": 0, "too_close_to_tell": 1}}, "r²SCAN+rVV10 against rev-vdW-DF2": {"on_each_member's_sign": {"agree": 4, "disagree": 0}, "on_each_pair's_order": {"agree": 6, "disagree": 0}, "mean_difference": 37.5, "mean_absolute_difference_as_percent_of_the_mean_size": 7.5, "mean_absolute_difference_in_changes_between_members_as_percent_of_their_mean_size": 13.6}, "optB88-vdW against rev-vdW-DF2": {"on_each_member's_sign": {"agree": 4, "disagree": 0}, "on_each_pair's_order": {"agree": 5, "disagree": 0, "too_close_to_tell": 1}, "mean_difference": -12.5, "mean_absolute_difference_as_percent_of_the_mean_size": 2.5, "mean_absolute_difference_in_changes_between_members_as_percent_of_their_mean_size": 13.6}}}, {"quantity": "the width of the film's window of self-limited growth up to 400 °C, in K (25 for each temperature in it)", "methods_and_checks": ["Our own mean-field simulations of thermal ALD on one face of the film, every 25 °C from 50 to 650 °C, with rate constants from plane-wave DFT: rev-vdW-DF2's structures and vibrations, and each functional's single points. Doses are 10 Pa of the precursor for 2 s and 100 Pa of each co-reactant for 10 s. optB88-vdW is close kin to rev-vdW-DF2, and RPBE has no dispersion, which can give a molecule a false barrier to landing. The model has only the film's own surface and buries free carbon only where a quantity says so, so it can miss the decomposition that ends a real window. It assumes that by-products never return, so that an uphill cycle can run, that a dose of Si or B limits itself, and that just one layer of a compound film can react in a cycle, and mixes freely. It also assumes that H and a co-reactant's own species don't crowd the precursor's, though in DFT's layers they do. Many windows rest on that, so a note gives rev-vdW-DF2's value with shared crowding where it differs. Each cycle has its own list of steps, whose choice can change a carbon-bearing precursor's growth hundreds of times, and decide whether there is any. A full layer can jam, since a step's products need their whole size in it, which can give a false lack of growth. Growth can be very sensitive to those sizes: making one residue 7% smaller cut one cycle's a hundredfold, and giving fragments that differ only in H their own sizes, in place of one, moved some onsets by over 200 K, in several functionals alike. Growth counts as the film's where it's near its composition, the precursor doesn't go on depositing with its residues, and no one foreign solid stays favoured, with over one atom a nm² of its foreign elements on the face, through all the doses (in unlimited growth, the precursor's) of the last cycle, or of most of the last ones where they swing. One usually is after some dose, so a real film may be impure. Growth doesn't count as self-limited where a longer dose of the precursor, or of a co-reactant with Al or Zn, was found to raise the deposit steeply, to several layers. All four functionals put every checked deposition from a halide, a carbonyl or RuO4 too far uphill, by about half of its enthalpy's mean size, so a lack of growth, or etching, may be false even where they agree. This model missed our pass mark against published processes (70% of each outcome right, and temperatures within 50 K, better than guessing their median and 75% in order). So did an earlier version, whose cases guided its changes. It ran at its own doses, on flat faces, and is fitted to no case, but wasn't built blind to any. Growth counted, self-limited or not, at any temperature that the paper tried, unless one foreign solid stayed favoured. The figures are rev-vdW-DF2's. Its new cases are too few for a pass. Of 6 processes that grew the metal, it grew it in 3, but all of those are just old cases with one more dose. In 6 that grew an oxide or a nitride, it grew no metal, but nothing else either. For 7 precursors, its temperatures of decomposition were a mean 219 K from the published ones (42% of the absolute temperature; +162 K with its sign), or 120 K (23%; +40 K) if their carbon can become graphite, against 85 K for guessing their median. Many of the published ones are only upper bounds, and one is disputed. On the old cases, which are no test of the changes, it grew the metal in 19 of the 24 that did (RPBE in 4, and rev-vdW-DF2 in 2 if every adsorbate crowds every other), and wrongly in 3 of the 11 that didn't. It was off by 78 K (16%; +58 K) in 18 lowest reported temperatures of growth, against 47 K for guessing, and by 267 K (50%; +255 K) in 8 of decomposition, or 126 K (24%; +37 K) with graphite, against 86 K. Temperatures outside 50 to 650 °C count as those ends, and without graphite 9 of the 15 precursors didn't decompose below 650 °C. Most of the processes that grew the metal burn the ligands of Ru, Rh or Ir, and none confirms the model's growth from a chloride, or of a silicide or an aluminide. The model also missed our pass mark on published processes for Co, Cu, Ni, Pt, W and four nitrides, with no silicide or aluminide among them. They were listed beforehand, but the model was then changed after runs on closely related cycles, and a few weren't calculated. In rev-vdW-DF2 it grew the metal in 13 of 15 that did (7 if every adsorbate crowds every other, and 4 in RPBE), though two of those were only a Cu precursor's own decomposition. The count stayed at 13 until more of nitrogen's steps were added, which made it 14, but that came after these results had been seen, so the gain is no test. It grew the metal in just 2 of 12 more that had been set aside as poorer tests. It grew a conducting nitride in 2 of 10 that did, and only from 450 °C. Of 28 that gave an oxide, another nitride or nothing, it wrongly grew the conductor in 11 (4 with that crowding), and nothing in 14. With O₂ or O₃ as the only co-reactant, all 12 processes of Co, Cu, Ni and W really gave oxides, but it gave the metal in 7. It was off by a mean 122 K (23% of the absolute temperature; +89 K with its sign) in 11 lowest reported temperatures of growth, most of all on the nitrides, against 79 K for guessing their median. In 11 temperatures of decomposition, many only bounds and none on Cu or Ni, it was off by 264 K (51%; +264 K), or 135 K (26%; +84 K) with graphite, against 66 K. Those figures count as 650 °C the 2 that didn't grow below that, and the 7 that didn't decompose (1 with graphite)."], "members": [{"member": "W((CH3)3CN)2(N(CH3)2)2", "note": "The precursor's carbon has no sink in the model's main runs, so any that stays shuts the face, and limits the growth by assumption. A lack of deposition by the precursor alone, or a window's upper end, is therefore no sign that it's stable. In the other limit, if its carbon can also become graphite with no barrier, which may be too easy, the precursor alone first goes on depositing at 450 °C in rev-vdW-DF2. Only bare C atoms and chains become graphite, so any other fragments can jam the face, and delay that by over 100 K.", "rev-vdW-DF2": 0.0, "r²SCAN+rVV10": 0.0, "optB88-vdW": 0.0, "RPBE": 0.0}, {"member": "W(C6H6)2", "note": "The precursor's carbon has no sink in the model's main runs, so any that stays shuts the face, and limits the growth by assumption. A lack of deposition by the precursor alone, or a window's upper end, is therefore no sign that it's stable. In the other limit, if its carbon can also become graphite with no barrier, which may be too easy, the precursor alone first goes on depositing at 200 °C in rev-vdW-DF2. Only bare C atoms and chains become graphite, so any other fragments can jam the face, and delay that by over 100 K. ", "rev-vdW-DF2": 0.0, "r²SCAN+rVV10": 0.0, "optB88-vdW": 0.0, "RPBE": 0.0}, {"member": "W(CH3)6", "note": "The precursor's carbon has no sink in the model's main runs, so any that stays shuts the face, and limits the growth by assumption. A lack of deposition by the precursor alone, or a window's upper end, is therefore no sign that it's stable. In the other limit, if its carbon can also become graphite with no barrier, which may be too easy, the precursor alone first goes on depositing at 100 °C in rev-vdW-DF2. Only bare C atoms and chains become graphite, so any other fragments can jam the face, and delay that by over 100 K.", "rev-vdW-DF2": 0.0, "r²SCAN+rVV10": 0.0, "optB88-vdW": 0.0, "RPBE": 0.0}, {"member": "W(CO)6", "note": "The precursor's carbon has no sink in the model's main runs, so any that stays shuts the face, and limits the growth by assumption. A lack of deposition by the precursor alone, or a window's upper end, is therefore no sign that it's stable. In the other limit, if its carbon can also become graphite with no barrier, which may be too easy, the precursor alone still stops up to 650 °C in rev-vdW-DF2. Other residues, or fragments that don't reach bare C, can still shut the face, so that is no sign of stability either.", "rev-vdW-DF2": 0.0, "r²SCAN+rVV10": 0.0, "optB88-vdW": 0.0, "RPBE": 0.0}, {"member": "WBr5", "note": "WBr4 (which is assumed to be as volatile as WCl4) leaves as fast as its vapour pressure in the model allows at 150 °C in rev-vdW-DF2; 200 °C in optB88-vdW. That rate is an upper bound, and the pressure can be several powers of ten off, so any etching, onset or end of growth there is unsure. Up to 400 °C the film is etched as WBr4 (which is assumed to be as volatile as WCl4) in only some functionals (375 to 400 °C in RPBE), so that may be their error.", "rev-vdW-DF2": 0.0, "r²SCAN+rVV10": 0.0, "optB88-vdW": 0.0, "RPBE": 0.0}, {"member": "WCl5", "note": "WCl4 leaves as fast as its vapour pressure in the model allows at 125 °C in rev-vdW-DF2; 75 °C in r²SCAN+rVV10; 150 °C in optB88-vdW. That rate is an upper bound, and the pressure can be several powers of ten off, so any etching, onset or end of growth there is unsure. Up to 400 °C the film is etched as WCl4 in only some functionals (375 to 400 °C in RPBE), so that may be their error.", "rev-vdW-DF2": 0.0, "r²SCAN+rVV10": 0.0, "optB88-vdW": 0.0, "RPBE": 0.0}, {"member": "WCl6", "note": "WCl5 leaves as fast as its vapour pressure in the model allows at 50 °C in optB88-vdW. That rate is an upper bound, and the pressure can be several powers of ten off, so any etching, onset or end of growth there is unsure. Up to 400 °C the film is etched as WCl5 in only some functionals (400 °C in RPBE), so that may be their error.", "rev-vdW-DF2": 0.0, "r²SCAN+rVV10": 0.0, "optB88-vdW": 0.0, "RPBE": 0.0}, {"member": "WF6", "rev-vdW-DF2": 0.0, "r²SCAN+rVV10": 0.0, "optB88-vdW": 0.0, "RPBE": 0.0}, {"member": "WH2Cp2", "note": "As the precursor lands, a ligand already lets go of much of its hold on the metal, so its binding includes that, and its first barriers aren't those of the whole molecule. Whether a search finds such a form is partly chance, and can make similar precursors' binding differ by over 2 eV. The precursor's carbon has no sink in the model's main runs, so any that stays shuts the face, and limits the growth by assumption. A lack of deposition by the precursor alone, or a window's upper end, is therefore no sign that it's stable. In the other limit, if its carbon can also become graphite with no barrier, which may be too easy, the precursor alone first goes on depositing at 150 °C in rev-vdW-DF2. Only bare C atoms and chains become graphite, so any other fragments can jam the face, and delay that by over 100 K.", "rev-vdW-DF2": 0.0, "r²SCAN+rVV10": 0.0, "optB88-vdW": 0.0, "RPBE": 0.0}, {"member": "WO2Cl2", "note": "In rev-vdW-DF2 WO2Cl2's dose is over 10,000 times its vapour pressure at 50 °C, so it would probably just condense there. The model doesn't let it, so any growth there may be false. Near or below the simulated amounts of O*, DFT's layers rebuild the face or react, so their saturation is unsure, and a real face may go on reacting.", "rev-vdW-DF2": 0.0, "r²SCAN+rVV10": 0.0, "optB88-vdW": 0.0, "RPBE": 0.0}, {"member": "WOCl4", "note": "WCl4 leaves as fast as its vapour pressure in the model allows at 75 °C in r²SCAN+rVV10. That rate is an upper bound, and the pressure can be several powers of ten off, so any etching, onset or end of growth there is unsure. Up to 400 °C the film is etched as WOCl3 in only some functionals (400 °C in RPBE), so that may be their error.", "rev-vdW-DF2": 0.0, "r²SCAN+rVV10": 0.0, "optB88-vdW": 0.0, "RPBE": 0.0}, {"member": "WOF4", "note": "WO2F2 leaves as fast as its vapour pressure in the model allows at 200 to 250 °C in r²SCAN+rVV10; 175 to 200 °C in optB88-vdW. That rate is an upper bound, and the pressure can be several powers of ten off, so any etching, onset or end of growth there is unsure. Near or below the simulated amounts of O*, DFT's layers rebuild the face or react, so their saturation is unsure, and a real face may go on reacting.", "rev-vdW-DF2": 0.0, "r²SCAN+rVV10": 0.0, "optB88-vdW": 0.0, "RPBE": 0.0}], "agreement": {"margin": 25.0, "all methods but RPBE": {"on_each_member's_sign": {"agree": 0, "disagree": 0, "too_close_to_tell": 12}, "on_each_pair's_order": {"agree": 0, "disagree": 0, "too_close_to_tell": 66}}, "all methods": {"on_each_member's_sign": {"agree": 0, "disagree": 0, "too_close_to_tell": 12}, "on_each_pair's_order": {"agree": 0, "disagree": 0, "too_close_to_tell": 66}}, "r²SCAN+rVV10 against rev-vdW-DF2": {"on_each_member's_sign": {"agree": 0, "disagree": 0, "too_close_to_tell": 12}, "on_each_pair's_order": {"agree": 0, "disagree": 0, "too_close_to_tell": 66}, "mean_difference": 0.0, "mean_absolute_difference_as_percent_of_the_mean_size": null, "mean_absolute_difference_in_changes_between_members_as_percent_of_their_mean_size": null}, "optB88-vdW against rev-vdW-DF2": {"on_each_member's_sign": {"agree": 0, "disagree": 0, "too_close_to_tell": 12}, "on_each_pair's_order": {"agree": 0, "disagree": 0, "too_close_to_tell": 66}, "mean_difference": 0.0, "mean_absolute_difference_as_percent_of_the_mean_size": null, "mean_absolute_difference_in_changes_between_members_as_percent_of_their_mean_size": null}, "RPBE against rev-vdW-DF2": {"on_each_member's_sign": {"agree": 0, "disagree": 0, "too_close_to_tell": 12}, "on_each_pair's_order": {"agree": 0, "disagree": 0, "too_close_to_tell": 66}, "mean_difference": 0.0, "mean_absolute_difference_as_percent_of_the_mean_size": null, "mean_absolute_difference_in_changes_between_members_as_percent_of_their_mean_size": null}}}]}